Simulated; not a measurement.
{"formula": "La2Rh2AuSi3", "space_group": "Amm2", "property": "Bader charges", "method": {"name": "r²SCAN, with Bader's analysis of the density", "program": "our DFT code", "known_error": "In our tests on over 100 crystals, our DFT code's and VASP's mean charges of an element differed by 0.01 e in the median, and by about 0.3 e at most, in perchlorates, where our DFT code's match a calculation with all the electrons."}, "notes": ["Sites are numbered by element in the order of the structure's list, and are given only where an element's atoms differ by 0.05 e or more.", "A Bader charge is not an oxidation state: in a salt it's usually smaller, and in an alloy it also counts how the atoms share the space.", "Our own script averages the atoms' charges, and gives any maximum of the density on a bond between two like atoms of a non-metal or metalloid to those atoms.", "Electrons between the atoms, as in an electride, count as an atom's unless the density has a maximum there.", "The values leave out spin–orbit coupling."], "structure": {"cell": {"a": 4.202, "b": 4.176, "c": 17.772}, "sites": [["La", "2a", 0, 0, 0], ["La", "2b", 0.5, 0, 0.2132], ["Rh", "2a", 0, 0, 0.3572], ["Rh", "2b", 0.5, 0, 0.8568], ["Au", "2a", 0, 0, 0.6431], ["Si", "2a", 0, 0, 0.7887], ["Si", "2b", 0.5, 0, 0.4272], ["Si", "2b", 0.5, 0, 0.5662]], "relaxed_in": "r²SCAN", "starting_structure": "a guess, made by putting other elements into another crystal's structure, and relaxing or resizing it with learned potentials"}, "values": {"mean_charges_e": {"La": 1.59, "Rh": -0.94, "Au": -1.31, "Si": 0.01}, "charges_of_unlike_sites_e": {"La1": 1.56, "La2": 1.61, "Si1": 0.37, "Si2": 0.18, "Si3": -0.53}, "mean_basin_volumes_Å3": {"La": 20.8, "Rh": 19.3, "Au": 26.2, "Si": 16.5}}, "ground_state": {"method": "r²SCAN", "program": "our DFT code", "energy_above_hull_meV_per_atom": 2, "magnetic_order": "none"}, "run_times": {"this_property": ["Our DFT code, r²SCAN single point with Bader charges (8 atoms, 540 k-points): 43 s on 4 vCPUs (AMD EPYC)."]}}